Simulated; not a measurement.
{"formula": "CoTaSe4", "space_group": "Pmn2_1", "property": "Bader charges", "method": {"name": "r²SCAN+rVV10, with Bader's analysis of the density", "program": "our DFT code", "known_error": "In our tests on over 100 crystals, our DFT code's and VASP's mean charges of an element differed by 0.01 e in the median, and by about 0.3 e at most, in perchlorates, where our DFT code's match a calculation with all the electrons."}, "notes": ["Sites are numbered by element in the order of the structure's list, and are given only where an element's atoms differ by 0.05 e or more.", "A Bader charge is not an oxidation state: in a salt it's usually smaller, and in an alloy it also counts how the atoms share the space.", "Our own script averages the atoms' charges, and gives any maximum of the density on a bond between two like atoms of a non-metal or metalloid to those atoms.", "Electrons between the atoms, as in an electride, count as an atom's unless the density has a maximum there.", "The values leave out spin–orbit coupling."], "caution": "The crystal's structure or ground state is in some doubt; see the notes after the results.", "values": {"mean_charges_e": {"Co": 0.46, "Ta": 1.84, "Se": -0.58}, "charges_of_unlike_sites_e": {"Se1": -0.23, "Se2": -0.7, "Se3": -0.83, "Se4": -0.69, "Se5": -0.84, "Se6": -0.54, "Se7": -0.23, "Se8": -0.55}, "mean_basin_volumes_Å3": {"Co": 10.3, "Ta": 12.9, "Se": 25.5}}, "structure": {"cell": {"a": 3.489, "b": 11.706, "c": 12.28}, "sites": [["Co", "2a", 0, 0.0311, 0], ["Co", "2a", 0, 0.2359, 0.4927], ["Ta", "2a", 0, 0.5552, -0.006], ["Ta", "2a", 0, 0.7597, 0.4994], ["Se", "2a", 0, 0.0587, 0.4007], ["Se", "2a", 0, 0.1774, 0.8611], ["Se", "2a", 0, 0.3543, 0.113], ["Se", "2a", 0, 0.3819, 0.632], ["Se", "2a", 0, 0.5588, 0.3818], ["Se", "2a", 0, 0.7097, 0.8627], ["Se", "2a", 0, 0.8539, 0.0917], ["Se", "2a", 0, 0.9149, 0.6303]], "relaxed_in": "r²SCAN+rVV10", "starting_structure": "a guess, made by putting other elements into a known structure and scaling its cell"}, "ground_state": {"method": "r²SCAN+rVV10", "program": "our DFT code", "energy_above_hull_meV_per_atom": 0, "magnetic_order": "none"}, "notes_on_the_results": {"notes": ["The remaining notes are on the crystal's structure and ground state.", "The ground state's bands, in r²SCAN+rVV10, touch or overlap only slightly, and that functional can close a real gap."]}, "run_times": {"this_property": ["Our DFT code, r²SCAN+rVV10 single point with Bader charges (24 atoms, 180 k-points): 1.7 min on 16 vCPUs (Intel Xeon)."]}}